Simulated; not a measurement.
{"material": "R-3m RbTmO₂(10-14) on I4₁/a CaMoO₄(112)", "family": "junctions of semiconductors and insulators", "design": {"substrate": "CaMoO4", "film": "RbTmO2", "fit": 1}, "method": "One abrupt interface between two stoichiometric slabs in vacuum, at 0 K, with the film strained to the substrate. Indices are on the axes of each space group's standard setting. Each crystal was relaxed beforehand in r²SCAN+rVV10 in VASP. The learned potential PET-MAD ranked its faces and endings, and with D3 chose the arrangement, and but for magnetic metals and some other magnets set the film's thinning and inner displacements and each slab's far face, which DFT holds as they are. r²SCAN+rVV10 in our DFT code (PAW, 480 eV, dipole correction) relaxed up to 6 Å on each side of the interface, and the same atoms of each slab alone, for up to three pairs of endings. The values are those of the pair with the highest work of separation less the cost of its two cuts, which is the potential's less what the bare slabs gain in DFT. Band edges are those of the unstrained bulk crystals in HSE06, plus any spin–orbit shift from r²SCAN in VASP, lined up by the atoms' potentials in each slab's middle, and followed to the interface along any field there.", "check_against_measurements": {"summary": "The valence offsets were compared with published measurements on 103 pairs, whatever face was measured, and the conduction offsets on 40, many of them derived from measured gaps. They were 0.91 and 0.93 eV off (root mean square). Half of the valence offsets were within 0.38 eV, but 19 missed by over 1 eV, and the worst by 3.9 eV. Sorted afterwards, those with a face that is said to be made neutral by a partly filled plane, or with a warning of a field, did no better than predicting no change, and those with a gap of over 6 eV were about 1.2 eV off. The work and the dipole are unchecked. About a fifth of the library was added after this comparison: most of its magnets, ordered alloys and semimetals, every crystal of over 24 atoms, and those with Pr, Nd or a noble gas.", "properties": {"valence offset": {"bar": "missed, with a mean error in a change of 0.92 eV, against a bar of 0.35 and 1.76 for predicting no change", "least_change_taken_as_resolved": "0.95 eV"}, "conduction offset": {"bar": "missed, with a mean error in a change of 0.70 eV, against a bar of 0.35 and 1.42 for predicting no change", "least_change_taken_as_resolved": "0.95 eV"}}}, "known_limit": "Where our DFT code holds a lanthanide's 4f shell in the core, it uses pslibrary's PAW files with an added f projector. That projector was set by agreement with VASP, so a repeat in VASP isn't wholly independent. Our DFT code often warns that a k-mesh, which is shifted off Γ, lacks the crystal's symmetry. For 107 bulk crystals with that warning, the HSE06 gaps were within 0.1 eV of VASP's. Its effect on the slabs is untested.", "warnings": ["The 4f electrons of Tm are held in the core, as for a trivalent atom, by pslibrary's PAW files with an added f projector that was set by agreement with VASP.", "Nothing tests how far the two crystals would react in time, or whether this interface could be grown. Other faces, endings or oxygen contents can give very different values."], "substrate": {"formula": "CaMoO4", "space_group": "I4_1/a", "lattice_lengths_A": [5.209, 5.209, 11.305], "face": "(112)", "cells_in_the_ending": 1, "outer_planes_before_relaxing": "O, O₂ at 1.0 Å, Ca₂Mo₂O at 1.7 Å, O at 2.0 Å", "on_the_relaxed_bare_face": "each element's outermost atom lies at a depth of 0.0 Å for O, 1.7 Å for Mo and 1.8 Å for Ca", "hse06_gap_eV": 4.82, "r2scan_rvv10_gap_without_spin_orbit_coupling_eV": 3.75, "spin_orbit_coupling_included": true, "bare_ionisation_energy_eV": 8.45, "bare_electron_affinity_eV": 3.63}, "film": {"formula": "RbTmO2", "space_group": "R-3m", "lattice_lengths_A": [3.403, 3.403, 19.381], "face": "(10-14)", "cells_in_the_ending": 1, "outer_planes_before_relaxing": "RbTmO, O at 0.5 Å, RbTmO at 2.7 Å", "on_the_relaxed_bare_face": "each element's outermost atom lies at a depth of 0.0 Å for Rb, 0.3 Å for O and 0.6 Å for Tm", "note": "The lattice lengths are the unstrained crystal's, and the bare levels the strained film's.", "hse06_gap_eV": 5.12, "r2scan_rvv10_gap_without_spin_orbit_coupling_eV": 4.12, "spin_orbit_coupling_included": true, "bare_ionisation_energy_eV": 4.51, "bare_electron_affinity_eV": -0.61}, "fit": "2 cells of RbTmO₂(10-14) on 1 of CaMoO₄(112), with [1-210] along [11-1], in 49.7 Å² and 136 atoms; the film is strained by −0.9% and −2.6% in the plane and +1.8% along its normal", "values": {"valence_offset_eV": 1.43, "conduction_offset_eV": 1.73, "work_of_separation_J_per_m2": 0.89, "shortest_distance_across_A": 2.32, "interface_dipole_eV": -2.51, "alignment": "staggered (type II), with the lower conduction edge in CaMoO₄ and the higher valence edge in RbTmO₂"}, "standard_errors": {}, "definitions": {"valence_offset_eV": "The film's valence edge less the substrate's.", "conduction_offset_eV": "The film's conduction edge less the substrate's.", "work_of_separation_J_per_m2": "The energy to part the interface into two relaxed slabs, with the film still strained.", "shortest_distance_across_A": "The shortest distance between an atom of the substrate and one of the film.", "interface_dipole_eV": "How far joining raises the film's levels against the substrate's, from where a common vacuum level puts them."}, "search": ["the learned potential PET-MAD, with D3's dispersion, relaxed 32 placings, and has a work of separation of 0.93 J/m² for this one", "CaMoO₄ ends, before relaxing and in one cell of its face, in O, O₂ at 1.0 Å, Ca₂Mo₂O at 1.7 Å, O at 2.0 Å", "RbTmO₂ ends, before relaxing and in one cell of its face, in RbTmO, O at 0.5 Å, RbTmO at 2.7 Å", "the potential has no spin, and was given Y in place of Tm"], "other_endings": [], "bonding": "shortest distance across 2.32 Å (O–Ca, the film's atom first); contacts within 1.17 times their covalent radii and 0.7 Å of both atoms' shortest: O–Ca 4.0 per nm² at 2.32–2.37 Å, Tm–O 4.0 per nm² at 2.45–2.54 Å, Rb–O 8.0 per nm² at 2.51–2.97 Å", "structure": {"cell_A": [[6.747, 0.0, 0.0], [0.0, 7.367, 0.0], [0.0, 0.0, 53.76]], "symbols": "O O O O Ca Ca Mo Mo O O O O O O O O Ca Ca Mo Mo O O O O O O O O Ca Ca Mo Mo O O O O O O O O Ca Ca Mo Mo O O O O O O O O Ca Ca Mo Mo O O O O O O O O Ca Ca Mo Mo O O O O O Rb Tm O O Rb Tm O O Rb Tm O O Rb Tm O O Rb Tm O O Rb Tm O O Rb Tm O O Rb Tm O O Rb Tm O O Rb Tm O O Rb Tm O O Rb Tm O O Rb Tm O O Rb Tm O O Rb Tm O O Rb Tm O", "substrate_atoms": 72, "positions_from_the_learned_potential_A": [[0.28, 5.67, 7.33], [3.98, 5.95, 8.2], [1.81, 0.42, 8.42], [4.41, 1.51, 8.61], [6.72, 1.69, 9.18], [3.58, 3.76, 9.14], [0.09, 5.46, 8.99], [3.43, 0.05, 8.99], [5.88, 3.93, 9.17], [1.69, 5.05, 9.69], [6.15, 6.93, 9.79], [2.09, 2.25, 10.37], [3.43, 7.1, 10.76], [6.05, 2.2, 11.34], [3.88, 4.05, 11.44], [6.46, 5.12, 11.87], [2.08, 5.55, 12.09], [5.43, 7.33, 12.1], [2.09, 1.85, 12.11], [5.47, 3.67, 12.14], [1.09, 0.39, 12.33], [3.68, 1.53, 12.82], [1.45, 3.29, 12.92], [4.1, 5.85, 13.47], [5.43, 3.36, 13.88], [1.35, 5.91, 14.41], [5.85, 0.33, 14.52], [1.7, 1.46, 14.96], [4.09, 1.84, 15.22], [0.71, 3.68, 15.22], [4.09, 5.53, 15.22], [0.71, -0.0, 15.22], [3.1, 4.07, 15.47], [5.69, 5.2, 15.91], [3.45, 6.98, 16.02], [6.11, 2.17, 16.55], [0.7, 7.04, 16.97], [3.36, 2.23, 17.5], [1.12, 4.01, 17.61], [3.71, 5.14, 18.05], [6.1, 5.53, 18.3], [2.72, -0.0, 18.3], [6.1, 1.84, 18.3], [2.72, 3.68, 18.3], [5.11, 0.38, 18.56], [0.96, 1.51, 19.0], [5.47, 3.3, 19.11], [1.38, 5.85, 19.64], [2.71, 3.36, 20.05], [5.37, 5.94, 20.64], [3.13, 0.35, 20.7], [5.69, 1.46, 21.18], [1.36, 1.85, 21.32], [4.71, 3.71, 21.36], [1.38, 5.56, 21.39], [4.71, 0.0, 21.44], [0.38, 4.09, 21.69], [3.0, 5.25, 22.03], [0.77, 7.03, 22.15], [3.42, 2.14, 22.8], [4.68, 7.06, 23.22], [0.64, 2.18, 23.51], [5.16, 4.2, 23.73], [1.14, 5.22, 24.07], [3.35, 5.64, 24.64], [0.04, 0.01, 24.42], [3.41, 1.86, 24.55], [0.09, 3.76, 24.15], [2.27, 0.55, 25.05], [4.94, 1.36, 25.31], [2.96, 3.37, 25.31], [0.03, 3.39, 25.82], [5.07, 4.48, 46.05], [0.01, 6.73, 46.43], [0.01, 3.09, 45.73], [1.7, 1.52, 45.59], [0.01, 2.99, 43.55], [5.07, 5.25, 43.32], [5.07, 1.47, 43.27], [0.01, 0.03, 42.91], [5.07, 1.56, 40.94], [0.01, 3.72, 40.63], [0.01, 0.03, 40.62], [1.69, 5.87, 40.32], [0.01, 0.07, 38.37], [5.07, 2.23, 38.06], [5.07, 5.91, 38.06], [0.01, 4.38, 37.76], [5.07, 5.94, 35.81], [0.01, 0.74, 35.5], [0.01, 4.42, 35.5], [1.69, 2.89, 35.19], [0.01, 4.45, 33.25], [5.07, 6.61, 32.94], [5.07, 2.92, 32.94], [0.01, 1.4, 32.63], [5.06, 2.97, 30.67], [6.73, 5.15, 30.26], [0.01, 1.48, 30.27], [1.7, 7.33, 29.85], [0.04, 1.64, 28.11], [4.95, 3.84, 27.49], [5.07, 0.28, 27.54], [6.73, 6.54, 26.63], [1.69, 4.48, 46.05], [3.39, 6.73, 46.43], [3.38, 3.09, 45.73], [5.07, 1.52, 45.59], [3.38, 2.99, 43.55], [1.7, 5.25, 43.32], [1.69, 1.47, 43.27], [3.38, 0.03, 42.91], [1.69, 1.56, 40.94], [3.38, 3.72, 40.63], [3.38, 0.03, 40.62], [5.07, 5.87, 40.32], [3.38, 0.07, 38.37], [1.69, 2.23, 38.06], [1.69, 5.91, 38.06], [3.38, 4.38, 37.76], [1.69, 5.94, 35.81], [3.38, 0.74, 35.5], [3.38, 4.42, 35.5], [5.07, 2.89, 35.19], [3.38, 4.45, 33.25], [1.69, 6.61, 32.94], [1.69, 2.92, 32.94], [3.38, 1.4, 32.63], [1.7, 2.98, 30.67], [3.4, 5.17, 30.23], [3.38, 1.49, 30.26], [5.07, 7.36, 29.86], [3.35, 1.67, 28.05], [1.68, 3.92, 27.65], [1.72, 0.22, 27.54], [3.43, 6.17, 27.01]], "relaxed_positions_A": [[0.28, 5.67, 7.33], [3.98, 5.95, 8.2], [1.81, 0.42, 8.42], [4.41, 1.51, 8.61], [6.72, 1.69, 9.18], [3.58, 3.76, 9.14], [0.09, 5.46, 8.99], [3.43, 0.05, 8.99], [5.88, 3.93, 9.17], [1.69, 5.05, 9.69], [6.15, 6.93, 9.79], [2.09, 2.25, 10.37], [3.43, 7.1, 10.76], [6.05, 2.2, 11.34], [3.88, 4.05, 11.44], [6.46, 5.12, 11.87], [2.08, 5.55, 12.09], [5.43, 7.33, 12.1], [2.09, 1.85, 12.11], [5.47, 3.67, 12.14], [1.09, 0.39, 12.33], [3.68, 1.53, 12.82], [1.45, 3.29, 12.92], [4.1, 5.85, 13.47], [5.43, 3.36, 13.88], [1.35, 5.91, 14.41], [5.85, 0.33, 14.52], [1.7, 1.46, 14.96], [4.09, 1.84, 15.22], [0.71, 3.68, 15.22], [4.09, 5.53, 15.22], [0.71, 0.0, 15.22], [3.1, 4.07, 15.47], [5.69, 5.2, 15.91], [3.45, 6.98, 16.02], [6.11, 2.17, 16.55], [0.7, 7.04, 16.97], [3.36, 2.23, 17.5], [1.12, 4.01, 17.61], [3.71, 5.14, 18.05], [6.1, 5.53, 18.3], [2.72, 0.0, 18.3], [6.1, 1.84, 18.3], [2.72, 3.68, 18.3], [5.11, 0.38, 18.56], [0.96, 1.51, 19.0], [5.47, 3.3, 19.11], [1.38, 5.85, 19.64], [2.71, 3.36, 20.05], [5.37, 5.94, 20.62], [3.14, 0.36, 20.69], [5.69, 1.45, 21.16], [1.37, 1.84, 21.34], [4.72, 3.7, 21.38], [1.38, 5.56, 21.39], [4.71, 0.0, 21.44], [0.38, 4.09, 21.68], [3.01, 5.26, 22.0], [0.76, 7.04, 22.14], [3.43, 2.13, 22.81], [4.68, 7.06, 23.21], [0.64, 2.18, 23.5], [5.17, 4.22, 23.7], [1.17, 5.24, 24.02], [3.36, 5.66, 24.68], [0.05, 0.02, 24.44], [3.41, 1.86, 24.56], [0.11, 3.78, 24.12], [2.27, 0.56, 25.06], [4.95, 1.35, 25.31], [2.97, 3.38, 25.3], [0.04, 3.45, 25.79], [5.08, 4.49, 45.82], [0.03, 6.73, 46.21], [0.02, 3.09, 45.51], [1.71, 1.53, 45.37], [0.02, 2.99, 43.33], [5.08, 5.25, 43.1], [5.08, 1.47, 43.05], [0.02, 0.03, 42.69], [5.08, 1.57, 40.71], [0.02, 3.72, 40.41], [0.02, 0.04, 40.4], [1.71, 5.88, 40.1], [0.02, 0.07, 38.15], [5.08, 2.23, 37.84], [5.08, 5.91, 37.84], [0.02, 4.39, 37.53], [5.08, 5.95, 35.59], [0.02, 0.74, 35.28], [0.02, 4.42, 35.28], [1.71, 2.89, 34.97], [0.02, 4.46, 33.03], [5.08, 6.61, 32.72], [5.08, 2.93, 32.72], [0.02, 1.4, 32.41], [5.07, 2.94, 30.49], [6.74, 5.15, 30.16], [0.02, 1.49, 30.14], [1.71, 7.37, 29.73], [0.06, 1.62, 28.01], [4.95, 3.81, 27.47], [5.09, 0.28, 27.51], [6.75, 6.56, 26.61], [1.71, 4.49, 45.82], [3.4, 6.73, 46.21], [3.39, 3.09, 45.51], [5.08, 1.53, 45.37], [3.39, 2.99, 43.33], [1.71, 5.25, 43.1], [1.71, 1.47, 43.05], [3.39, 0.03, 42.69], [1.71, 1.57, 40.71], [3.39, 3.72, 40.41], [3.39, 0.04, 40.4], [5.08, 5.88, 40.1], [3.39, 0.07, 38.15], [1.71, 2.23, 37.84], [1.71, 5.91, 37.84], [3.39, 4.39, 37.53], [1.71, 5.95, 35.59], [3.39, 0.74, 35.28], [3.39, 4.42, 35.28], [5.08, 2.89, 34.97], [3.39, 4.46, 33.03], [1.71, 6.61, 32.72], [1.71, 2.93, 32.72], [3.39, 1.4, 32.41], [1.71, 2.95, 30.5], [3.41, 5.19, 30.13], [3.39, 1.5, 30.14], [5.08, 7.4, 29.73], [3.36, 1.63, 27.94], [1.69, 3.88, 27.64], [1.73, 0.22, 27.51], [3.45, 6.2, 26.99]], "largest_force_eV_per_A": 0.075}, "notes_on_the_results": {"warnings": ["In the slab of RbTmO₂, the elements' potentials have shifted from the bulk's by amounts that differ by 0.76 eV, and their mean places its edges."]}, "run_times": ["structure search with the learned potential PET-MAD and D3 (136 atoms): 348 s on 16 vCPUs (AMD EPYC).", "r²SCAN+rVV10 potentials and edges of a bulk crystal in our DFT code, 2 runs (4 to 12 atoms): 5 to 6 s each on 16 vCPUs (AMD EPYC).", "HSE06 band edges of a bulk crystal in our DFT code (12 atoms): 10 s on 16 vCPUs (AMD EPYC).", "HSE06 band edges of a bulk crystal in our DFT code (4 atoms): 40 s on 16 vCPUs (AMD EPYC).", "r²SCAN+rVV10 relaxation of a slab in our DFT code, 3 runs (64 to 136 atoms): 54 to 518 s each on 16 vCPUs (Intel Xeon).", "r²SCAN+rVV10 single point of a slab in our DFT code, 3 runs (64 to 136 atoms): 37 to 201 s each on 16 vCPUs (AMD EPYC, Intel Xeon)."]}